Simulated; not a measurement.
{"material": "Pnma SrGd₂O₄(001) on P-4m2 AlInAs₂(100) [zincblende (110)]", "family": "junctions of semiconductors and insulators", "design": {"substrate": "AlInAs2", "film": "SrGd2O4", "fit": 1}, "method": "One abrupt interface between two stoichiometric slabs in vacuum, at 0 K, with the film strained to the substrate. Indices are on the axes of each space group's standard setting. Each crystal was relaxed beforehand in r²SCAN+rVV10 in VASP. The learned potential PET-MAD ranked its faces and endings, and with D3 chose the arrangement, and but for magnetic metals and some other magnets set the film's thinning and inner displacements and each slab's far face, which DFT holds as they are. r²SCAN+rVV10 in our DFT code (PAW, 480 eV, dipole correction) relaxed up to 6 Å on each side of the interface, and the same atoms of each slab alone, for up to three pairs of endings. The values are those of the pair with the highest work of separation less the cost of its two cuts, which is the potential's less what the bare slabs gain in DFT. Band edges are those of the unstrained bulk crystals in HSE06, plus any spin–orbit shift from r²SCAN in VASP, lined up by the atoms' potentials in each slab's middle, and followed to the interface along any field there.", "check_against_measurements": {"summary": "The valence offsets were compared with published measurements on 103 pairs, whatever face was measured, and the conduction offsets on 40, many of them derived from measured gaps. They were 0.91 and 0.93 eV off (root mean square). Half of the valence offsets were within 0.38 eV, but 19 missed by over 1 eV, and the worst by 3.9 eV. Sorted afterwards, those with a face that is said to be made neutral by a partly filled plane, or with a warning of a field, did no better than predicting no change, and those with a gap of over 6 eV were about 1.2 eV off. The work and the dipole are unchecked. About a fifth of the library was added after this comparison: most of its magnets, ordered alloys and semimetals, every crystal of over 24 atoms, and those with Pr, Nd or a noble gas.", "properties": {"valence offset": {"bar": "missed, with a mean error in a change of 0.92 eV, against a bar of 0.35 and 1.76 for predicting no change", "least_change_taken_as_resolved": "0.95 eV"}, "conduction offset": {"bar": "missed, with a mean error in a change of 0.70 eV, against a bar of 0.35 and 1.42 for predicting no change", "least_change_taken_as_resolved": "0.95 eV"}}}, "known_limit": "Where our DFT code holds a lanthanide's 4f shell in the core, it uses pslibrary's PAW files with an added f projector. That projector was set by agreement with VASP, so a repeat in VASP isn't wholly independent.", "warnings": ["Under this face, AlInAs₂'s ordered cell has planes with unlike shares of In and Al, where a random alloy's are alike. So its bare levels and the values belong to this ordering and ending, and needn't be the alloy's.", "The 4f electrons of Gd are held in the core, as for a trivalent atom, by pslibrary's PAW files with an added f projector that was set by agreement with VASP.", "AlInAs₂ is a small ordered cell, which stands for a crystal whose mixed atoms are usually disordered. Its gap and band edges may differ from a random one's by a few tenths of an eV.", "Only those faces of SrGd₂O₄ that have small cells were tried, so it may have one of lower energy.", "Nothing tests how far the two crystals would react in time, or whether this interface could be grown. Other faces, endings or oxygen contents can give very different values."], "substrate": {"formula": "AlInAs2", "space_group": "P-4m2", "lattice_lengths_A": [4.14, 4.14, 5.898], "face": "(100)", "cells_in_the_ending": 1, "outer_planes_before_relaxing": "AlAs, InAs at 2.1 Å", "on_the_relaxed_bare_face": "each element's outermost atom lies at a depth of 0.0 Å for As, 0.8 Å for Al and 2.2 Å for In", "hse06_gap_eV": 1.4, "r2scan_rvv10_gap_without_spin_orbit_coupling_eV": 1.22, "spin_orbit_coupling_included": true, "bare_ionisation_energy_eV": 5.44, "bare_electron_affinity_eV": 4.05}, "film": {"formula": "SrGd2O4", "space_group": "Pnma", "lattice_lengths_A": [10.054, 3.45, 11.98], "face": "(001)", "cells_in_the_ending": 1, "outer_planes_before_relaxing": "O, O at 0.4 Å, Sr at 0.8 Å, Gd₂ at 1.3 Å", "on_the_relaxed_bare_face": "each element's outermost atom lies at a depth of 0.0 Å for O, 0.8 Å for Sr and 0.9 Å for Gd", "note": "The lattice lengths are the unstrained crystal's, and the bare levels the strained film's.", "hse06_gap_eV": 5.09, "r2scan_rvv10_gap_without_spin_orbit_coupling_eV": 4.07, "spin_orbit_coupling_included": true, "bare_ionisation_energy_eV": 5.95, "bare_electron_affinity_eV": 0.86}, "fit": "2 cells of SrGd₂O₄(001) on 3 of AlInAs₂(100), with [010] along [011], in 73.3 Å² and 184 atoms; the film is strained by +4.5% and +1.1% in the plane and −1.4% along its normal", "values": {"valence_offset_eV": -2.23, "conduction_offset_eV": 1.46, "work_of_separation_J_per_m2": 1.09, "shortest_distance_across_A": 1.75, "interface_dipole_eV": -1.73, "alignment": "straddling (type I), with the lower conduction edge in AlInAs₂ and the higher valence edge in AlInAs₂"}, "standard_errors": {}, "definitions": {"valence_offset_eV": "The film's valence edge less the substrate's.", "conduction_offset_eV": "The film's conduction edge less the substrate's.", "work_of_separation_J_per_m2": "The energy to part the interface into two relaxed slabs, with the film still strained.", "shortest_distance_across_A": "The shortest distance between an atom of the substrate and one of the film.", "interface_dipole_eV": "How far joining raises the film's levels against the substrate's, from where a common vacuum level puts them."}, "search": ["the learned potential PET-MAD, with D3's dispersion, relaxed 32 placings of 2 pairs of endings, and has a work of separation of 1.12 J/m² for this one", "AlInAs₂ ends, before relaxing and in one cell of its face, in AlAs, InAs at 2.1 Å", "SrGd₂O₄ ends, before relaxing and in one cell of its face, in O, O at 0.4 Å, Sr at 0.8 Å, Gd₂ at 1.3 Å", "AlInAs₂'s indices are on its ordered cell's axes, and its (100) is the (110) face of its parent zincblende", "the potential has no spin, and was given Y in place of Gd"], "other_endings": ["in the same DFT with AlInAs₂ ending in InAs, AlAs at 2.1 Å, which ranks 0.35 J/m² behind: valence offset −2.52 eV, conduction offset +1.17 eV, dipole −1.90 eV and work of separation 0.74 J/m², with a bare ionisation energy of 5.33 eV for AlInAs₂ and O–As nearest across (its joined cell's furthest atom, of O, moved 1.21 Å; less sure, for a rearranged joined cell)"], "bonding": "shortest distance across 1.75 Å (O–Al, the film's atom first); contacts within 1.17 times their covalent radii and 0.7 Å of both atoms' shortest: O–Al 2.7 per nm² at 1.75–1.80 Å, Sr–As 4.1 per nm² at 3.08–3.58 Å, Gd–As 5.5 per nm² at 3.29–3.62 Å", "structure": {"cell_A": [[4.14, 5.898, 0.0], [-8.28, 5.898, 0.0], [0.0, 0.0, 60.48]], "symbols": "In As Al As In As Al As In As Al As In As Al As In As Al As In As Al As In As Al As In As Al As In As Al As In As Al As In As Al As In As Al As In As Al As In As Al As In As Al As In As Al As In As Al As In As Al As O O Sr Gd Gd O O O O Gd Gd Sr O O O O Sr Gd Gd O O O O Gd Gd Sr O O O O Sr Gd Gd O O O O Gd Gd Sr O O O O Sr Gd Gd O O O O Gd Gd Sr O O O O Sr Gd Gd O O O O Gd Gd Sr O O O O Sr Gd Gd O O O O Gd Gd Sr O O O O Sr Gd Gd O O O O Gd Gd Sr O O O O Sr Gd Gd O O O O Gd Gd Sr O O", "substrate_atoms": 72, "positions_from_the_learned_potential_A": [[-4.14, 5.46, 7.44], [-2.07, 9.97, 6.79], [-2.07, 8.85, 8.97], [-4.14, 7.5, 9.03], [-4.14, 5.88, 11.13], [-2.07, 10.16, 11.09], [-2.07, 8.85, 13.18], [-4.14, 7.5, 13.18], [-4.14, 5.9, 15.25], [-2.07, 10.2, 15.25], [-2.07, 8.85, 17.32], [-4.14, 7.5, 17.32], [-4.14, 5.9, 19.39], [-2.07, 10.2, 19.39], [-2.07, 8.85, 21.46], [-4.14, 7.5, 21.46], [-4.14, 5.9, 23.53], [-2.07, 10.2, 23.53], [-2.03, 8.81, 25.51], [-4.14, 7.52, 25.6], [-4.04, 5.91, 27.68], [-6.25, 4.5, 27.37], [-2.15, 8.65, 28.93], [-3.98, 7.38, 29.91], [-4.14, 11.36, 7.44], [2.07, 4.08, 6.79], [-6.21, 8.85, 8.97], [0.0, 1.6, 9.03], [-4.14, 11.78, 11.13], [2.07, 4.27, 11.09], [2.07, 2.95, 13.18], [0.0, 1.6, 13.18], [0.0, 0.0, 15.25], [2.07, 4.3, 15.25], [2.07, 2.95, 17.32], [0.0, 1.6, 17.32], [0.0, 0.0, 19.39], [2.07, 4.3, 19.39], [2.07, 2.95, 21.46], [0.0, 1.6, 21.46], [0.0, 0.0, 23.53], [2.07, 4.3, 23.53], [2.03, 2.95, 25.66], [-0.04, 1.6, 25.59], [3.96, 5.83, 27.6], [1.99, 4.13, 27.86], [-6.33, 8.43, 29.91], [-0.06, 1.13, 29.85], [-0.0, 5.46, 7.44], [-2.07, 4.08, 6.79], [-2.07, 2.95, 8.97], [0.0, 7.5, 9.03], [0.0, 5.88, 11.13], [-2.07, 4.27, 11.09], [-2.07, 2.95, 13.18], [0.0, 7.5, 13.18], [-0.0, 5.9, 15.25], [-2.07, 4.3, 15.25], [-2.07, 2.95, 17.32], [0.0, 7.5, 17.32], [-0.0, 5.9, 19.39], [-2.07, 4.3, 19.39], [-2.07, 2.95, 21.46], [0.0, 7.5, 21.46], [-0.0, 5.9, 23.53], [-2.07, 4.3, 23.53], [-2.07, 2.97, 25.59], [0.03, 7.46, 25.62], [0.06, 5.93, 27.78], [-1.97, 4.31, 27.67], [-1.88, 2.81, 29.63], [-0.06, 7.83, 29.62], [-6.06, 5.85, 53.69], [-0.41, 8.46, 52.94], [0.4, 1.25, 52.94], [-2.24, 9.78, 52.79], [-2.54, 3.35, 52.61], [1.96, 6.78, 52.52], [-3.92, 10.96, 51.53], [-4.88, 5.01, 51.11], [-2.28, 3.16, 50.51], [2.07, 6.7, 50.15], [-6.47, 6.14, 50.06], [-0.75, 8.7, 49.8], [0.0, 1.54, 49.37], [-2.87, 10.21, 48.92], [1.27, 7.26, 48.13], [-4.08, 4.45, 47.69], [3.45, 5.7, 47.34], [-2.31, 3.19, 46.92], [-2.06, 9.7, 46.89], [-6.43, 6.08, 46.52], [-0.65, 2.06, 45.82], [0.35, 7.87, 45.33], [-2.15, 9.74, 44.63], [-6.51, 6.12, 44.26], [2.02, 6.74, 44.23], [-3.75, 4.23, 43.82], [3.79, 5.47, 43.46], [-1.57, 2.66, 43.01], [-5.71, 5.61, 42.23], [-0.35, 8.42, 41.78], [0.39, 1.28, 41.43], [-2.12, 9.69, 41.02], [-2.37, 3.18, 40.99], [1.99, 6.8, 40.61], [-3.79, 10.81, 39.91], [-4.79, 5.01, 39.42], [-2.29, 3.13, 38.72], [2.08, 6.75, 38.35], [-6.45, 6.14, 38.32], [-0.69, 8.64, 37.91], [0.06, 1.5, 37.55], [-2.87, 10.21, 37.11], [1.25, 7.31, 36.36], [-4.14, 4.46, 35.84], [3.39, 5.67, 35.39], [-2.33, 3.21, 35.16], [-2.08, 9.68, 35.13], [-6.48, 6.14, 34.77], [-0.64, 2.14, 34.01], [0.41, 8.02, 33.6], [-2.16, 9.84, 32.74], [-6.71, 6.27, 32.66], [2.03, 6.88, 32.4], [-3.8, 4.32, 32.2], [3.69, 5.43, 32.8], [-1.82, 3.24, 31.33], [-3.99, 8.8, 53.69], [-2.48, 5.51, 52.94], [2.47, 4.2, 52.94], [-4.31, 6.83, 52.79], [-0.47, 6.3, 52.61], [-0.11, 3.84, 52.52], [-5.99, 8.01, 51.53], [-2.81, 7.96, 51.11], [-0.21, 6.11, 50.51], [-0.0, 3.75, 50.15], [-4.4, 9.09, 50.06], [-2.82, 5.75, 49.8], [2.07, 4.49, 49.37], [-4.94, 7.26, 48.92], [-0.8, 4.31, 48.13], [-2.01, 7.4, 47.69], [1.38, 2.75, 47.34], [-0.24, 6.14, 46.92], [-4.13, 6.75, 46.89], [-4.36, 9.03, 46.52], [1.42, 5.01, 45.82], [-1.72, 4.92, 45.33], [-4.22, 6.79, 44.63], [-4.44, 9.07, 44.26], [-0.05, 3.79, 44.23], [-1.68, 7.18, 43.82], [1.72, 2.53, 43.46], [0.5, 5.61, 43.01], [-3.64, 8.56, 42.23], [-2.42, 5.48, 41.78], [2.46, 4.23, 41.43], [-4.19, 6.74, 41.02], [-0.3, 6.12, 40.99], [-0.08, 3.85, 40.61], [-5.86, 7.86, 39.91], [-2.72, 7.96, 39.42], [-0.22, 6.08, 38.72], [0.01, 3.8, 38.35], [-4.38, 9.09, 38.32], [-2.76, 5.69, 37.91], [2.13, 4.45, 37.55], [-4.94, 7.26, 37.11], [-0.93, 4.39, 36.44], [-2.02, 7.46, 35.85], [1.39, 2.72, 35.6], [-0.25, 6.12, 35.24], [-4.12, 6.69, 35.1], [-4.32, 9.01, 34.72], [1.25, 4.83, 34.29], [-1.81, 5.06, 33.7], [-4.41, 6.75, 32.92], [-4.39, 9.18, 32.59], [-0.02, 3.92, 32.6], [-1.53, 7.07, 32.2], [1.85, 2.78, 31.7], [0.41, 5.75, 31.68]], "relaxed_positions_A": [[-4.14, 5.46, 7.44], [-2.07, 9.97, 6.79], [-2.07, 8.85, 8.97], [-4.14, 7.5, 9.03], [-4.14, 5.88, 11.13], [-2.07, 10.16, 11.09], [-2.07, 8.85, 13.18], [-4.14, 7.5, 13.18], [-4.14, 5.9, 15.25], [-2.07, 10.2, 15.25], [-2.07, 8.85, 17.32], [-4.14, 7.5, 17.32], [-4.14, 5.9, 19.39], [-2.07, 10.2, 19.39], [-2.07, 8.85, 21.46], [-4.14, 7.5, 21.46], [-4.14, 5.9, 23.53], [-2.07, 10.2, 23.53], [-2.03, 8.81, 25.51], [-4.14, 7.52, 25.6], [-4.06, 5.9, 27.67], [-6.27, 4.51, 27.36], [-2.15, 8.63, 28.91], [-3.99, 7.38, 29.88], [-4.14, 11.36, 7.44], [2.07, 4.08, 6.79], [-6.21, 8.85, 8.97], [0.0, 1.6, 9.03], [-4.14, 11.78, 11.13], [2.07, 4.27, 11.09], [2.07, 2.95, 13.18], [0.0, 1.6, 13.18], [0.0, 0.0, 15.25], [2.07, 4.3, 15.25], [2.07, 2.95, 17.32], [0.0, 1.6, 17.32], [0.0, 0.0, 19.39], [2.07, 4.3, 19.39], [2.07, 2.95, 21.46], [0.0, 1.6, 21.46], [0.0, 0.0, 23.53], [2.07, 4.3, 23.53], [2.02, 2.95, 25.66], [-0.05, 1.59, 25.59], [3.94, 5.83, 27.6], [1.98, 4.13, 27.86], [-6.32, 8.42, 29.9], [-0.07, 1.15, 29.84], [-0.0, 5.46, 7.44], [-2.07, 4.08, 6.79], [-2.07, 2.95, 8.97], [0.0, 7.5, 9.03], [0.0, 5.88, 11.13], [-2.07, 4.27, 11.09], [-2.07, 2.95, 13.18], [0.0, 7.5, 13.18], [0.0, 5.9, 15.25], [-2.07, 4.3, 15.25], [-2.07, 2.95, 17.32], [0.0, 7.5, 17.32], [0.0, 5.9, 19.39], [-2.07, 4.3, 19.39], [-2.07, 2.95, 21.46], [0.0, 7.5, 21.46], [0.0, 5.9, 23.53], [-2.07, 4.3, 23.53], [-2.08, 2.97, 25.59], [0.03, 7.46, 25.63], [0.04, 5.93, 27.79], [-1.99, 4.31, 27.68], [-1.89, 2.81, 29.64], [-0.07, 7.82, 29.62], [-6.03, 5.85, 53.78], [-0.38, 8.46, 53.03], [0.43, 1.24, 53.03], [-2.21, 9.77, 52.88], [-2.51, 3.35, 52.7], [1.99, 6.78, 52.61], [-3.89, 10.96, 51.62], [-4.85, 5.01, 51.2], [-2.25, 3.15, 50.6], [2.1, 6.7, 50.24], [-6.44, 6.13, 50.15], [-0.72, 8.69, 49.89], [0.04, 1.53, 49.46], [-2.84, 10.21, 49.02], [1.31, 7.26, 48.22], [-4.05, 4.45, 47.78], [3.48, 5.69, 47.43], [-2.28, 3.18, 47.01], [-2.03, 9.69, 46.99], [-6.4, 6.08, 46.61], [-0.62, 2.06, 45.91], [0.38, 7.86, 45.42], [-2.12, 9.74, 44.72], [-6.48, 6.12, 44.35], [2.05, 6.73, 44.32], [-3.72, 4.22, 43.91], [3.82, 5.47, 43.56], [-1.53, 2.65, 43.11], [-5.68, 5.61, 42.32], [-0.32, 8.42, 41.87], [0.42, 1.27, 41.52], [-2.09, 9.68, 41.11], [-2.34, 3.17, 41.08], [2.02, 6.79, 40.71], [-3.76, 10.81, 40.01], [-4.76, 5.0, 39.52], [-2.26, 3.13, 38.81], [2.11, 6.75, 38.44], [-6.42, 6.13, 38.41], [-0.66, 8.64, 38.0], [0.09, 1.5, 37.64], [-2.84, 10.21, 37.2], [1.27, 7.3, 36.43], [-4.11, 4.46, 35.96], [3.4, 5.67, 35.45], [-2.31, 3.21, 35.23], [-2.05, 9.68, 35.19], [-6.46, 6.15, 34.83], [-0.61, 2.12, 34.07], [0.38, 8.03, 33.65], [-2.14, 9.86, 32.76], [-6.7, 6.29, 32.69], [2.04, 6.89, 32.42], [-3.8, 4.33, 32.23], [3.68, 5.44, 32.84], [-1.84, 3.23, 31.34], [-3.96, 8.8, 53.78], [-2.45, 5.51, 53.03], [2.5, 4.19, 53.03], [-4.28, 6.82, 52.88], [-0.44, 6.29, 52.7], [-0.08, 3.83, 52.61], [-5.96, 8.01, 51.62], [-2.78, 7.95, 51.2], [-0.18, 6.1, 50.6], [0.03, 3.75, 50.24], [-4.37, 9.08, 50.15], [-2.79, 5.75, 49.89], [2.11, 4.48, 49.46], [-4.91, 7.26, 49.02], [-0.76, 4.31, 48.22], [-1.98, 7.4, 47.78], [1.41, 2.74, 47.43], [-0.21, 6.13, 47.01], [-4.1, 6.75, 46.99], [-4.33, 9.03, 46.61], [1.45, 5.01, 45.91], [-1.69, 4.91, 45.42], [-4.19, 6.79, 44.72], [-4.41, 9.07, 44.35], [-0.02, 3.78, 44.32], [-1.65, 7.17, 43.91], [1.75, 2.52, 43.56], [0.54, 5.6, 43.11], [-3.61, 8.56, 42.32], [-2.39, 5.47, 41.87], [2.49, 4.22, 41.52], [-4.16, 6.73, 41.11], [-0.27, 6.12, 41.08], [-0.05, 3.84, 40.71], [-5.83, 7.86, 40.01], [-2.69, 7.95, 39.52], [-0.19, 6.08, 38.81], [0.04, 3.8, 38.44], [-4.35, 9.08, 38.41], [-2.73, 5.69, 38.0], [2.16, 4.45, 37.64], [-4.91, 7.26, 37.2], [-0.91, 4.4, 36.51], [-2.0, 7.47, 35.95], [1.41, 2.71, 35.69], [-0.24, 6.13, 35.28], [-4.08, 6.68, 35.17], [-4.31, 9.01, 34.78], [1.28, 4.8, 34.31], [-1.82, 5.07, 33.74], [-4.37, 6.74, 32.96], [-4.38, 9.18, 32.62], [-0.0, 3.9, 32.63], [-1.54, 7.09, 32.23], [1.85, 2.78, 31.68], [0.37, 5.77, 31.72]], "largest_force_eV_per_A": 0.03}, "notes_on_the_results": {"warnings": ["In the slab of SrGd₂O₄, the elements' potentials have shifted from the bulk's by amounts that differ by 0.38 eV, and their mean places its edges."]}, "run_times": ["structure search with the learned potential PET-MAD and D3 (184 atoms): 416 s on 16 vCPUs (AMD EPYC).", "r²SCAN+rVV10 potentials and edges of a bulk crystal in our DFT code (4 atoms): 4 s on 16 vCPUs (AMD EPYC).", "HSE06 band edges of a bulk crystal in our DFT code (4 atoms): 7 s on 16 vCPUs (AMD EPYC).", "r²SCAN+rVV10 potentials and edges of a bulk crystal in our DFT code (28 atoms): 7 s on 16 vCPUs (AMD EPYC).", "HSE06 band edges of a bulk crystal in our DFT code (28 atoms): 85 s on 60 vCPUs (AMD EPYC).", "r²SCAN+rVV10 relaxation of a slab in our DFT code, 4 runs (112 to 184 atoms): 688 to 6,241 s each on 16 vCPUs (Intel Xeon).", "r²SCAN+rVV10 single point of a slab in our DFT code, 3 runs (112 to 184 atoms): 351 to 1,840 s each on 16 vCPUs (Intel Xeon).", "r²SCAN+rVV10 relaxation of a slab in our DFT code, 2 runs (72 atoms): 37 to 76 s each on 16 vCPUs (AMD EPYC, Intel Xeon).", "r²SCAN+rVV10 single point of a slab in our DFT code, 2 runs (72 atoms): 62 to 67 s each on 16 vCPUs (Intel Xeon)."]}